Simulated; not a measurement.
{"subject": "Segregation of Si to the Σ13 (431)[-111] symmetric tilt boundary of W (bcc)", "series": ["Guests at the Σ13 (431)[-111] symmetric tilt boundary of W (bcc), in which the guest changes", "Si at the grain boundaries of W (bcc), in which the boundary changes", "Si at the Σ13 (431)[-111] symmetric tilt boundary of bcc metals, in which the host changes"], "method": "Plane-wave PAW r²SCAN, at a cutoff of 330 eV, with no spin–orbit coupling, zero-point energy or entropy. The periodic cell has 160 sites and one guest for every 1.02 nm² of the boundary, 10.4 Å from its images. Its size is fixed, and its second boundary, whose atoms are held, is 12.7 Å away. The learned potential PET-MAD proposed forms at the boundary from 60 starts. r²SCAN relaxed 6 of those forms, mostly the likeliest to be lowest. The perfect crystal, in a cell of 128 sites, was searched likewise. The starts had the guest both on sites and in holes, and an atom that it replaces goes to the perfect crystal. A guest beside a vacancy wasn't tried, and a large one may lie lower there. Relaxations ran to 0.015 eV/Å, looser than the program's default, on 4 k-points with a Gaussian smearing of 0.25 eV. Each energy is a single point on 24 k-points, at a smearing of 0.15 eV, with a search for lower electronic states, extrapolated to no smearing. In those the program solves a few k-points and interpolates to the rest, which isn't its default, and the search's trials take a coarser mesh. The other cells' meshes are about as dense. The other methods are such single points on r²SCAN's lowest structures, scaled to their own volume of W: PBEsol (330 eV, lengths × 0.9952) and RPBE (330 eV, lengths × 1.0091). Neighbours are an element's atoms up to 1.25 times as far as its nearest. A segregation energy is a form's energy less that of the guest's lowest form in the perfect crystal, so a negative one means that the boundary binds it. Whether the guest would dissolve or precipitate isn't tested.", "known_errors": "In our tests on 14 cases in metals, twice the area moved the lowest segregation energy by 0.04 eV on average (6% of the mean size, and at most 0.20 eV), and the change in the work of separation by 0.05 eV on average (5% of the mean size, and at most 0.39 eV). Harder searches on other potentials found a form over 0.05 eV lower, in the bulk or at the boundary, in none of 40 random cases, and on the faces in 1 of 40.", "lab_check": "This sort missed its lab check, of segregation energies in metals. Differences between guests' enthalpies in one metal were off by 0.43 eV, or 139% of their measured size. The median of three of our higher-energy boundaries stood for a polycrystal. Ours is the lowest site's energy at 0 K, while a measurement is made hot, and averages over many sites.", "clean_boundary": {"method": "r²SCAN", "crystal": "bcc", "sigma": 13, "disorientation_deg": 27.8, "energy_J_m2": 2.544, "excess_volume_A": 0.31, "work_of_separation_J_m2": 5.02, "roomiest_hole_radius_A": 2.1, "roomiest_hole_radius_in_the_bulk_A": 1.77, "repeat_in_coincidence_cells": 1, "found_by": "A search of 2,739 trials on interatomic potentials, ranked by the learned PET-MAD, varied the grains' slide, the boundary's number of atoms and its repeat, at the crystal's composition. r²SCAN relaxed the lowest candidates, and this is the lowest of those that ended soundly, or the simplest that ties with it."}, "in_the_perfect_crystal": [{"form": "in place of W", "r²SCAN": {"site_without_the_guest": {"neighbours": "14 W at a mean 2.92 Å", "Voronoi_volume_A3": 15.9}, "guest_to_neighbours_A": {"W": [2.75, 2.75, 2.75, 2.75, 2.75, 2.75, 2.75, 2.75, 3.14, 3.14, 3.14, 3.14, 3.14, 3.14]}, "guest_Voronoi_volume_A3": 15.9, "largest_move_of_the_host_A": 0.03, "guest_Bader_charge_e": -0.4}}], "at_the_boundary": [{"form": "in place of W, 0.6 Å from the plane", "such_places_per_nm2": 7.81, "r²SCAN": {"site_without_the_guest": {"neighbours": "11 W at a mean 2.84 Å", "Voronoi_volume_A3": 16.1}, "guest_to_neighbours_A": {"W": [2.5, 2.5, 2.65, 2.72, 2.75, 2.75, 2.86, 2.93, 2.93, 3.03]}, "guest_Voronoi_volume_A3": 15.5, "largest_move_of_the_host_A": 0.11, "guest_Bader_charge_e": -0.58, "segregation_energy_eV": -1.21}}, {"form": "in place of W, 1.8 Å from the plane", "such_places_per_nm2": 7.81, "r²SCAN": {"site_without_the_guest": {"neighbours": "10 W at a mean 2.83 Å", "Voronoi_volume_A3": 16.8}, "guest_to_neighbours_A": {"W": [2.54, 2.56, 2.65, 2.72, 2.75, 2.77, 2.8, 2.85, 2.96, 3.16]}, "guest_Voronoi_volume_A3": 16.1, "largest_move_of_the_host_A": 0.2, "guest_Bader_charge_e": -0.5, "segregation_energy_eV": -0.82}}, {"form": "in place of W, 2.4 Å from the plane", "such_places_per_nm2": 7.81, "r²SCAN": {"site_without_the_guest": {"neighbours": "12 W at a mean 2.89 Å", "Voronoi_volume_A3": 16.6}, "guest_to_neighbours_A": {"W": [2.57, 2.62, 2.71, 2.72, 2.73, 2.76, 2.79, 2.89, 3.0, 3.05, 3.16]}, "guest_Voronoi_volume_A3": 16.2, "largest_move_of_the_host_A": 0.13, "guest_Bader_charge_e": -0.44, "segregation_energy_eV": -0.59}}, {"form": "interstitial, 0.6 Å from the plane", "such_places_per_nm2": 7.81, "r²SCAN": {"nearest_site_of_the_clean_cell_A": 1.77, "guest_to_neighbours_A": {"W": [2.29, 2.36, 2.43, 2.59, 2.6, 2.61, 2.71, 2.73]}, "guest_Voronoi_volume_A3": 13.7, "largest_move_of_the_host_A": 0.54, "guest_Bader_charge_e": -0.24, "segregation_energy_eV": -0.57}}, {"form": "in place of W, 0.9 Å from the plane (the roomiest site)", "such_places_per_nm2": 7.81, "r²SCAN": {"site_without_the_guest": {"neighbours": "13 W at a mean 3.00 Å", "Voronoi_volume_A3": 18.2}, "guest_to_neighbours_A": {"W": [2.7, 2.72, 2.72, 2.77, 2.81, 2.81, 2.82, 2.9, 3.08, 3.15, 3.23]}, "guest_Voronoi_volume_A3": 17.7, "largest_move_of_the_host_A": 0.12, "guest_Bader_charge_e": -0.39, "segregation_energy_eV": -0.24}}, {"form": "in place of W, 3.0 Å from the plane (the tightest site)", "such_places_per_nm2": 7.81, "r²SCAN": {"site_without_the_guest": {"neighbours": "14 W at a mean 2.92 Å", "Voronoi_volume_A3": 15.9}, "guest_to_neighbours_A": {"W": [2.68, 2.7, 2.71, 2.74, 2.76, 2.78, 2.8, 2.84, 2.95, 3.1, 3.1, 3.16, 3.18, 3.23]}, "guest_Voronoi_volume_A3": 15.8, "largest_move_of_the_host_A": 0.08, "guest_Bader_charge_e": -0.39, "segregation_energy_eV": -0.18}}], "lowest_form": {"segregation_energy_eV": {"r²SCAN": -1.21, "PBEsol": -1.08, "RPBE": -1.08}, "agreement": "The methods agree on the sign. In r²SCAN, PBEsol and RPBE the boundary binds the guest. They span 0.13 eV, or 11% of the largest."}, "cohesion": {"method": "The cell is parted at the weakest cut that was found for the clean boundary (others may be as weak) by 13 Å of vacuum, with a dipole correction, and relaxed. The change in the work of separation is the guest's energy on the faces less that in its lowest form at the boundary (Rice and Wang's measure), so a positive one strengthens it and a negative one embrittles it. This is ideal brittle parting, with no plasticity, and it matters only as far as the guest gathers there. r²SCAN relaxed 3 of the potential's forms on the faces.", "lab_check": "This sort passed its lab check, of the sign of a guest's effect on cohesion in metals. Most of those measurements are loose, and the size of the change is unchecked.", "with_the_guest_in_its_lowest_form_on_or_just_under_either_face": {"form": "in place of W, in the outermost plane of a face", "r²SCAN": {"site_without_the_guest": {"neighbours": "8 W at a mean 2.82 Å"}, "guest_to_neighbours_A": {"W": [2.59, 2.68, 2.7, 2.72, 2.74, 2.97, 3.04, 3.04]}, "largest_move_of_the_host_A": 0.07, "guest_Bader_charge_e": -0.52, "change_in_work_function_eV": -0.01, "segregation_energy_eV": -2.26}, "change_in_work_of_separation_eV_per_guest": {"r²SCAN": -1.05, "PBEsol": -0.96, "RPBE": -0.97}, "at_this_coverage": {"r²SCAN": {"J_m2": -0.16, "percent_of_the_clean_work": -3.3}}, "agreement": "The methods agree on the sign. In r²SCAN, PBEsol and RPBE it lowers the work of separation of the boundary. They span 0.09 eV, or 9% of the largest."}, "with_the_guest_left_where_that_cut_finds_it": "the same form"}, "structure": {"about": "The lowest form at the boundary, relaxed in r²SCAN, in Å, from the guest outwards. The boundary is normal to z.", "cell": [[10.978, 0.0, 0.0], [-4.574, 9.329, 0.0], [0.0, 0.0, 25.476]], "atoms": "Si 0.00 0.00 0.00; W -0.66 -0.59 2.33; W 0.82 1.67 -1.67; W -1.03 -0.90 -2.27; W 0.76 -2.61 -0.17; W 2.75 -0.01 0.07; W -2.75 -0.04 0.04; W 1.27 2.04 1.56; W 1.68 -0.88 -2.22; W -1.47 2.00 1.55; W -1.92 1.65 -1.67; W 2.07 -0.60 2.43; W -1.98 -2.63 -0.24; W -0.26 4.08 -1.06; W -3.42 -0.60 2.42; W -0.13 0.91 -4.13; W 3.56 1.66 -1.68; W 0.39 -3.01 3.03; W 0.33 1.26 4.15; W 3.51 -2.62 -0.24; W -0.16 -3.38 -2.81; W -3.78 -0.90 -2.29; W 4.01 2.02 1.63; W 0.48 4.63 1.30; W -2.35 -3.01 3.04; W 2.49 4.08 -1.06; W -2.40 1.26 4.16; W -4.24 2.01 1.62; W 2.61 0.91 -4.14; W -1.06 3.44 -3.53; W 0.79 -1.60 -4.73; W 4.46 -0.89 -2.28; W 2.58 -3.37 -2.81; W -2.87 0.91 -4.14; W -3.01 4.08 -1.08; W 1.26 -1.25 4.88; W 1.69 3.43 -3.53; W -4.67 1.67 -1.69; W -1.47 -1.24 4.87; W -0.54 3.74 3.63; W -2.90 -3.38 -2.82; W -2.26 4.61 1.29; W 3.14 -3.02 3.04; W 3.08 1.27 4.18; W -1.95 -1.60 -4.74; W 4.80 -0.60 2.43; W 5.50 -0.05 0.06; W 2.21 3.75 3.65; W 3.52 -1.59 -4.72; W -3.27 3.74 3.64; W -3.80 3.43 -3.53; W 4.00 -1.25 4.89; W -4.22 -1.24 4.89; W 0.79 2.70 -6.01; W -0.56 -3.76 5.50; W -1.06 0.20 -6.61; W -0.58 0.55 6.69; W -5.15 1.27 4.18; W 6.24 -2.65 -0.26; W -1.06 -4.10 -5.34; W 1.68 0.19 -6.61; W -4.70 -1.60 -4.74; W -1.96 2.70 -6.01; W 5.33 -3.38 -2.82; W -5.01 4.61 1.30; W 1.27 3.05 6.10; W 1.69 -4.10 -5.34; W -1.47 3.05 6.10; W 2.18 -3.77 5.50; W -5.62 0.91 -4.14; W 2.17 0.55 6.70; W -5.75 4.08 -1.07; W 5.89 -3.01 3.05; W -3.30 -3.76 5.50; W 3.53 2.70 -6.01; W -3.32 0.55 6.70; W -0.14 -2.32 -7.22; W -3.81 0.19 -6.61; W 0.35 -1.98 7.37; W 4.42 0.19 -6.61; W -6.02 3.76 3.65; W -2.39 -1.98 7.37; W 2.60 -2.32 -7.22; W -4.21 3.05 6.10; W 4.43 -4.10 -5.34; W -4.70 2.70 -6.01; W -2.88 -2.32 -7.22; W -6.55 3.43 -3.53; W 3.10 -1.98 7.37; W 4.93 -3.77 5.50; W 4.91 0.55 6.71; W -0.11 1.97 -8.54; W 0.34 2.34 8.58; W -1.04 4.49 -7.83; W -7.74 4.62 1.30; W 0.76 -0.51 -9.08; W 2.63 1.97 -8.54; W 1.70 4.49 -7.83; W -2.41 2.34 8.58; W -2.86 1.97 -8.54; W 1.25 -4.48 7.97; W -1.50 -4.48 7.97; W 5.35 -2.32 -7.22; W 1.26 -0.18 9.19; W -1.99 -0.51 -9.08; W -1.48 -0.18 9.19; W 3.08 2.34 8.58; W 5.84 -1.98 7.37; W 3.50 -0.51 -9.08; W -6.96 3.05 6.10; W -3.79 4.49 -7.83; W 7.18 -4.10 -5.35; W 3.99 -4.48 7.97; W 4.00 -0.18 9.19; W -4.23 -0.18 9.19; W -1.09 -3.07 -9.69; W -4.73 -0.51 -9.08; W -0.56 -2.70 9.90; W -5.15 2.34 8.58; W 1.65 -3.07 -9.68; W -5.60 1.97 -8.54; W 2.19 -2.70 9.90; W -3.30 -2.70 9.90; W -3.83 -3.07 -9.68; W 0.91 3.84 -10.30; W 4.40 -3.07 -9.68; W -6.53 4.49 -7.83; W -1.83 3.84 -10.30; W -0.62 1.59 11.04; W -1.03 1.22 -11.11; W 1.22 4.15 10.44; W 1.71 1.22 -11.11; W -1.52 4.15 10.44; W 2.12 1.59 11.04; W 6.73 -4.48 7.98; W 4.93 -2.70 9.90; W -0.27 -1.37 -11.44; W -3.37 1.59 11.04; W 0.46 -0.83 11.66; W 2.48 -1.37 -11.44; W -3.78 1.22 -11.11; W -3.01 -1.37 -11.44; W -4.58 3.84 -10.30; W -2.29 -0.83 11.66; W -4.26 4.15 10.44; W 4.46 1.22 -11.11; W 3.20 -0.83 11.66; W 5.22 -1.37 -11.44; W -6.11 1.59 11.05; W -5.03 -0.83 11.66; W 1.26 -3.44 12.47; W -1.49 -3.44 12.47; W 0.19 3.29 -12.68; W -7.32 3.84 -10.30; W -7.01 4.15 10.44; W -2.55 3.29 -12.68; W 2.94 3.29 -12.68; W 4.00 -3.44 12.47; W -5.30 3.29 -12.68; W 6.74 -3.44 12.47"}, "run_times": ["relaxations with the learned potential PET-MAD, which propose the guest's sites, 3 runs (128 to 160 atoms): 129 to 314 s each on 16 vCPUs (AMD EPYC).", "r²SCAN relaxation, 18 runs (128 to 161 atoms): 111 to 1,641 s each on 8 vCPUs (AMD EPYC, AMD EPYC 9755, Intel Xeon, Intel Xeon 6975P-C).", "r²SCAN single point, with a search for lower electronic states, in the DFT code (128 atoms): 31 s on one H200.", "r²SCAN single point, with a search for lower electronic states, in the DFT code, 3 runs (128 to 160 atoms): 715 to 1,589 s each on 16 vCPUs (AMD EPYC, Intel Xeon).", "PBEsol stresses of the perfect crystal, for its lattice, in the DFT code (1 atoms): 4 s on 16 vCPUs (AMD EPYC).", "PBEsol single point, with a search for lower electronic states, in the DFT code, 3 runs (128 to 160 atoms): 212 to 703 s each on 16 vCPUs (AMD EPYC 9755, Intel Xeon).", "PBEsol single point, with a search for lower electronic states, in the DFT code (128 atoms): 14 s on one H200.", "RPBE stresses of the perfect crystal, for its lattice, in the DFT code (1 atoms): 5 s on 16 vCPUs (AMD EPYC).", "RPBE single point, with a search for lower electronic states, in the DFT code, 3 runs (128 to 160 atoms): 123 to 552 s each on 16 vCPUs (AMD EPYC, Intel Xeon).", "RPBE single point, with a search for lower electronic states, in the DFT code (128 atoms): 12 s on one H200.", "r²SCAN single point, with a search for lower electronic states, in the DFT code, 8 runs (160 to 161 atoms): 35 to 61 s each on one H100.", "PBEsol single point, with a search for lower electronic states, in the DFT code, 2 runs (160 atoms): 33 to 40 s each on one H100.", "RPBE single point, with a search for lower electronic states, in the DFT code, 2 runs (160 atoms): 31 to 32 s each on one H100."]}